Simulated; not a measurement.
{"series": "Ir clusters on bare wurtzite ZnO(10-10)", "what_changes": "the number of atoms", "about": "These values are gathered from the members' own records, and the series may have further members that aren't given here. A pair of members is compared in the methods that have both. The methods disagree on it if two put it in opposite orders, each by more than any stated margin, and it's otherwise too close to tell if one is within that margin. Signs are counted likewise. A percentage is null where the mean size is within the margin. Agreement between methods doesn't show that they're right.", "quantities": [{"quantity": "heaped less flat, for the whole cluster (positive if flat is lower), in eV", "methods_and_checks": ["Slab DFT in our DFT code, on the lowest flat and heaped clusters that a search with learned potentials and DFT found. Each semilocal method relaxed those, and any hybrid's or VASP's values are single points. A positive binding is a gain. One that breaks or much stretches a bond of the slab counts as reacted, and is used only where no other was found, or where most clusters react. A cluster is heaped if an atom sits on top of others, or stands over 1.2 Å above one and clearly further from the slab, so an upright one counts. Any other is called flat, and can be tilted, puckered or even three-dimensional. Either may be a saddle. This method missed our own marks against measurements. In r²SCAN+rVV10, dimers' binding on metals had a median error of 47% (0.09 eV; always guessing the measured median gives 34%), too strong in 6 of 14, with the right sign in 10 of 11 changes over 0.1 eV. Lone atoms' binding, nearly all on metals, had a median error of 26% (0.53 eV; always guessing the measured median gives 15%), too strong in 21 of 26, with the right sign in 48 of 62 changes over 0.1 eV. Whether the flat cluster of six is the lower gave the observed wetting in 50 of 59 pairs, and wrongly said 'wets' in 9 and 'does not wet' in 0, while guessing that metals alone are wetted gets 50. No nitride, silica or passivated face was among these. The search can miss a form's lowest cluster, and the slab, its mesh or a sheet's cell can be too small. A search of twice the effort from another seed, on 25 random pairs whose surface mostly stays intact, ended over 0.1 eV lower for 8 of 129 structures and as much higher for 1 (by at most 1.2 eV, or 11% of that one's binding against free atoms). It found 6 forms that the first hadn't, and missed 3. With a denser mesh (and a metal one layer thicker) or a wider sheet, the binding per atom of 12 clusters of four against free atoms moved by at most 0.09 eV (2%). Heaped less flat moved by at most 0.11 eV (10% of its mean size), but for one case whose new search missed the lowest heap, by 2.0 eV."], "members": [{"member": "2 atoms", "note": "A reacted structure lies 1.2 eV lower in r²SCAN+rVV10. Its own record lists doubts.", "r²SCAN+rVV10": 1.19, "PBEsol": 0.85, "rev-vdW-DF2": 0.82, "HSE06+D3(BJ)": 1.14}, {"member": "4 atoms", "note": "Its flat form's atoms differ in height by 1.2 Å, so that form isn't a level layer. A reacted structure lies 0.8 eV lower in r²SCAN+rVV10. Its own record lists doubts.", "r²SCAN+rVV10": 0.29, "PBEsol": 0.14, "rev-vdW-DF2": 0.24, "HSE06+D3(BJ)": 0.18}, {"member": "5 atoms", "note": "Its flat form's atoms differ in height by 1.5 Å, so that form isn't a level layer. A reacted structure lies 0.9 eV lower in r²SCAN+rVV10. Its own record lists doubts.", "r²SCAN+rVV10": 0.27, "PBEsol": 0.31, "rev-vdW-DF2": 0.27}, {"member": "6 atoms", "note": "Its flat form's atoms differ in height by 1.2 Å, so that form isn't a level layer. A reacted structure lies 1.6 eV lower in r²SCAN+rVV10. Its own record lists doubts.", "r²SCAN+rVV10": 0.06, "PBEsol": -0.18, "rev-vdW-DF2": 0.04, "HSE06+D3(BJ)": 0.03}], "agreement": {"margin": 0.05, "all methods": {"on_each_member's_sign": {"agree": 3, "disagree": 1}, "on_each_pair's_order": {"agree": 5, "disagree": 0, "too_close_to_tell": 1}}, "PBEsol against r²SCAN+rVV10": {"on_each_member's_sign": {"agree": 3, "disagree": 1}, "on_each_pair's_order": {"agree": 5, "disagree": 0, "too_close_to_tell": 1}, "mean_difference": -0.172, "mean_absolute_difference_as_percent_of_the_mean_size": 42.5, "mean_absolute_difference_in_changes_between_members_as_percent_of_their_mean_size": 36.1}, "rev-vdW-DF2 against r²SCAN+rVV10": {"on_each_member's_sign": {"agree": 3, "disagree": 0, "too_close_to_tell": 1}, "on_each_pair's_order": {"agree": 5, "disagree": 0, "too_close_to_tell": 1}, "mean_difference": -0.11, "mean_absolute_difference_as_percent_of_the_mean_size": 24.3, "mean_absolute_difference_in_changes_between_members_as_percent_of_their_mean_size": 33.4}, "HSE06+D3(BJ) against r²SCAN+rVV10": {"on_each_member's_sign": {"agree": 2, "disagree": 0, "too_close_to_tell": 1}, "on_each_pair's_order": {"agree": 3, "disagree": 0}, "mean_difference": -0.0633, "mean_absolute_difference_as_percent_of_the_mean_size": 12.3, "mean_absolute_difference_in_changes_between_members_as_percent_of_their_mean_size": 7.1}}}, {"quantity": "binding of the last atom, against a lone adatom, in eV", "methods_and_checks": ["Slab DFT in our DFT code, on the lowest flat and heaped clusters that a search with learned potentials and DFT found. Each semilocal method relaxed those, and any hybrid's or VASP's values are single points. A positive binding is a gain. One that breaks or much stretches a bond of the slab counts as reacted, and is used only where no other was found, or where most clusters react. A cluster is heaped if an atom sits on top of others, or stands over 1.2 Å above one and clearly further from the slab, so an upright one counts. Any other is called flat, and can be tilted, puckered or even three-dimensional. Either may be a saddle. This method missed our own marks against measurements. In r²SCAN+rVV10, dimers' binding on metals had a median error of 47% (0.09 eV; always guessing the measured median gives 34%), too strong in 6 of 14, with the right sign in 10 of 11 changes over 0.1 eV. Lone atoms' binding, nearly all on metals, had a median error of 26% (0.53 eV; always guessing the measured median gives 15%), too strong in 21 of 26, with the right sign in 48 of 62 changes over 0.1 eV. Whether the flat cluster of six is the lower gave the observed wetting in 50 of 59 pairs, and wrongly said 'wets' in 9 and 'does not wet' in 0, while guessing that metals alone are wetted gets 50. No nitride, silica or passivated face was among these. The search can miss a form's lowest cluster, and the slab, its mesh or a sheet's cell can be too small. A search of twice the effort from another seed, on 25 random pairs whose surface mostly stays intact, ended over 0.1 eV lower for 8 of 129 structures and as much higher for 1 (by at most 1.2 eV, or 11% of that one's binding against free atoms). It found 6 forms that the first hadn't, and missed 3. With a denser mesh (and a metal one layer thicker) or a wider sheet, the binding per atom of 12 clusters of four against free atoms moved by at most 0.09 eV (2%). Heaped less flat moved by at most 0.11 eV (10% of its mean size), but for one case whose new search missed the lowest heap, by 2.0 eV."], "members": [{"member": "2 atoms", "note": "A reacted structure lies 1.2 eV lower in r²SCAN+rVV10. Its own record lists doubts.", "r²SCAN+rVV10": 2.62, "PBEsol": 2.83, "rev-vdW-DF2": 2.59, "HSE06+D3(BJ)": 2.32}, {"member": "3 atoms", "note": "Its flat form's atoms differ in height by 1.0 Å, so that form isn't a level layer. A reacted structure lies 1.2 eV lower in r²SCAN+rVV10. Its own record lists doubts.", "r²SCAN+rVV10": 2.92, "rev-vdW-DF2": 3.0}, {"member": "4 atoms", "note": "Its flat form's atoms differ in height by 1.2 Å, so that form isn't a level layer. A reacted structure lies 0.8 eV lower in r²SCAN+rVV10. Its own record lists doubts.", "r²SCAN+rVV10": 2.73, "rev-vdW-DF2": 3.06}, {"member": "5 atoms", "note": "Its flat form's atoms differ in height by 1.5 Å, so that form isn't a level layer. A reacted structure lies 0.9 eV lower in r²SCAN+rVV10. Its own record lists doubts.", "r²SCAN+rVV10": 2.96, "PBEsol": 3.54, "rev-vdW-DF2": 3.14}, {"member": "6 atoms", "note": "Its flat form's atoms differ in height by 1.2 Å, so that form isn't a level layer. A reacted structure lies 1.6 eV lower in r²SCAN+rVV10. Its own record lists doubts.", "r²SCAN+rVV10": 2.94, "PBEsol": 3.63, "rev-vdW-DF2": 3.27}], "agreement": {"margin": 0.05, "all methods": {"on_each_member's_sign": {"agree": 5, "disagree": 0}, "on_each_pair's_order": {"agree": 6, "disagree": 1, "too_close_to_tell": 3}}, "rev-vdW-DF2 against r²SCAN+rVV10": {"on_each_member's_sign": {"agree": 5, "disagree": 0}, "on_each_pair's_order": {"agree": 6, "disagree": 1, "too_close_to_tell": 3}, "mean_difference": 0.178, "mean_absolute_difference_as_percent_of_the_mean_size": 6.7, "mean_absolute_difference_in_changes_between_members_as_percent_of_their_mean_size": 109.0}, "PBEsol against r²SCAN+rVV10": {"on_each_member's_sign": {"agree": 3, "disagree": 0}, "on_each_pair's_order": {"agree": 2, "disagree": 0, "too_close_to_tell": 1}, "mean_difference": 0.493, "mean_absolute_difference_as_percent_of_the_mean_size": 17.4, "mean_absolute_difference_in_changes_between_members_as_percent_of_their_mean_size": 141.2}}}, {"quantity": "energy per atom over the bulk metal, in eV", "methods_and_checks": ["Slab DFT in our DFT code, on the lowest flat and heaped clusters that a search with learned potentials and DFT found. Each semilocal method relaxed those, and any hybrid's or VASP's values are single points. A positive binding is a gain. One that breaks or much stretches a bond of the slab counts as reacted, and is used only where no other was found, or where most clusters react. A cluster is heaped if an atom sits on top of others, or stands over 1.2 Å above one and clearly further from the slab, so an upright one counts. Any other is called flat, and can be tilted, puckered or even three-dimensional. Either may be a saddle. This method missed our own marks against measurements. In r²SCAN+rVV10, dimers' binding on metals had a median error of 47% (0.09 eV; always guessing the measured median gives 34%), too strong in 6 of 14, with the right sign in 10 of 11 changes over 0.1 eV. Lone atoms' binding, nearly all on metals, had a median error of 26% (0.53 eV; always guessing the measured median gives 15%), too strong in 21 of 26, with the right sign in 48 of 62 changes over 0.1 eV. Whether the flat cluster of six is the lower gave the observed wetting in 50 of 59 pairs, and wrongly said 'wets' in 9 and 'does not wet' in 0, while guessing that metals alone are wetted gets 50. No nitride, silica or passivated face was among these. The search can miss a form's lowest cluster, and the slab, its mesh or a sheet's cell can be too small. A search of twice the effort from another seed, on 25 random pairs whose surface mostly stays intact, ended over 0.1 eV lower for 8 of 129 structures and as much higher for 1 (by at most 1.2 eV, or 11% of that one's binding against free atoms). It found 6 forms that the first hadn't, and missed 3. With a denser mesh (and a metal one layer thicker) or a wider sheet, the binding per atom of 12 clusters of four against free atoms moved by at most 0.09 eV (2%). Heaped less flat moved by at most 0.11 eV (10% of its mean size), but for one case whose new search missed the lowest heap, by 2.0 eV."], "members": [{"member": "2 atoms", "note": "A reacted structure lies 1.2 eV lower in r²SCAN+rVV10. Its own record lists doubts.", "r²SCAN+rVV10": 3.51, "PBEsol": 3.89, "rev-vdW-DF2": 3.54}, {"member": "3 atoms", "note": "Its flat form's atoms differ in height by 1.0 Å, so that form isn't a level layer. A reacted structure lies 1.2 eV lower in r²SCAN+rVV10. Its own record lists doubts.", "r²SCAN+rVV10": 2.97, "rev-vdW-DF2": 2.98}, {"member": "4 atoms", "note": "Its flat form's atoms differ in height by 1.2 Å, so that form isn't a level layer. A reacted structure lies 0.8 eV lower in r²SCAN+rVV10. Its own record lists doubts.", "r²SCAN+rVV10": 2.75, "PBEsol": 2.92, "rev-vdW-DF2": 2.68}, {"member": "5 atoms", "note": "Its flat form's atoms differ in height by 1.5 Å, so that form isn't a level layer. A reacted structure lies 0.9 eV lower in r²SCAN+rVV10. Its own record lists doubts.", "r²SCAN+rVV10": 2.57, "PBEsol": 2.69, "rev-vdW-DF2": 2.48}, {"member": "6 atoms", "note": "Its flat form's atoms differ in height by 1.2 Å, so that form isn't a level layer. A reacted structure lies 1.6 eV lower in r²SCAN+rVV10. Its own record lists doubts.", "r²SCAN+rVV10": 2.46, "PBEsol": 2.52, "rev-vdW-DF2": 2.33}], "agreement": {"margin": 0.04, "all methods": {"on_each_member's_sign": {"agree": 5, "disagree": 0}, "on_each_pair's_order": {"agree": 10, "disagree": 0}}, "rev-vdW-DF2 against r²SCAN+rVV10": {"on_each_member's_sign": {"agree": 5, "disagree": 0}, "on_each_pair's_order": {"agree": 10, "disagree": 0}, "mean_difference": -0.05, "mean_absolute_difference_as_percent_of_the_mean_size": 2.3, "mean_absolute_difference_in_changes_between_members_as_percent_of_their_mean_size": 16.8}, "PBEsol against r²SCAN+rVV10": {"on_each_member's_sign": {"agree": 4, "disagree": 0}, "on_each_pair's_order": {"agree": 6, "disagree": 0}, "mean_difference": 0.183, "mean_absolute_difference_as_percent_of_the_mean_size": 6.5, "mean_absolute_difference_in_changes_between_members_as_percent_of_their_mean_size": 30.3}}}]}